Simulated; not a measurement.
{"title": "Diffusion of Si through Ta₂AlC, as an interstitial", "series": ["Guests in Ta₂AlC, between the sites", "Si in conducting carbides, between the sites"], "method": "Plane-wave PAW DFT in our DFT code, in a neutral periodic cell of the ideal crystal, of fixed size, at 0 K, with no zero-point energy or spin–orbit coupling. The learned potential PET-OMat-S 1.0 proposed starting structures, and gives none of the values. r²SCAN relaxed them with quicker settings: a 2×2×2 k-mesh, a smearing of 0.2 eV, coarser grids, larger cores for a host's late metals, and plane waves that fade out around 390 eV. r²SCAN's energies are single points at those structures, on a 6×6×5 mesh (interpolated from a coarser one) with that cutoff at 390 eV and a search for lower electronic and magnetic states, and are extrapolated from a smearing of 0.1 eV to none. PBEsol, RPBE and optB86b-vdW gave single points on the coarse mesh, with spin only where r²SCAN has moments and with those structures stretched to each one's own lattice, and take r²SCAN's correction for the mesh. HSE06 did likewise at r²SCAN's lattice, for r²SCAN's lowest form and highest saddle alone, though a hybrid on so coarse a mesh is unreliable in a conductor. Tantalum has 13 valence electrons.", "search": "The potential found 17 forms and tried 44 paths between them. r²SCAN then made 14 relaxations, screened the saddles that could matter by single points, and made 7 climbing-image elastic bands, from bent starts. No saddle's vibrations were calculated. The search lets the guest push out a host atom that stays near, but adds no other defect to the ideal crystal. This is diffusion through the perfect lattice, while in a real film grain boundaries are often much faster.", "definitions": "The migration barrier is the highest saddle of the lowest path found on which the guest can travel without end, over the defect's lowest form. The highest saddle over the guest's own element is the solution energy plus the barrier. The guest comes from diamond-cubic Si. The host's formation energy takes its carbon from diamond. A relaxation volume is by how much the defect would swell the crystal at a fixed shape (which the bulk modulus also assumes), and directions are on the conventional cell's three axes.", "known_errors": "Interstitials' barriers in compounds haven't been checked against measurements. In tests, a final mesh 1.6 times as dense moved 9 barriers by 0.01 eV on average (0.4% of their size, and 0.03 eV at most), and 21 vacancies' formation energies by 0.03 eV on average (1.4% of their size, and 0.13 eV at most). Cells of twice the size moved 14 barriers by 0.09 eV on average (3.0% of their size, and 0.39 eV at most), and 12 vacancies' formation energies by 0.07 eV on average (2.3% of their size, and 0.29 eV at most). VASP in our DFT code's place moved 7 barriers by 0.01 eV on average (0.3% of their size, and 0.02 eV at most), and 4 vacancies' formation energies by 0.01 eV on average (0.3% of their size, and 0.02 eV at most). The search can miss a lower path or form. Of 53 routes that a test searched again, twice as hard and with other potentials, 4 ended with a saddle or a resting form over 0.1 eV lower, and 2 with one that much higher, by up to 23% of the barrier. ", "host": {"name": "Ta₂AlC", "structure": "layered MAX phase", "space_group": "P6_3/mmc (194)", "r²SCAN lattice constants, Å": [3.076, 3.076, 13.93], "r²SCAN bulk modulus, GPa": 205, "supercell": "128 sites, at least 12.3 Å from their images", "formation energy, eV per atom": {"r²SCAN": -0.62, "PBEsol": -0.58, "RPBE": -0.56, "optB86b-vdW": -0.57}}, "values": {"migration barrier, eV": {"r²SCAN": 0.43, "PBEsol": 0.39, "RPBE": 0.39, "optB86b-vdW": 0.38, "HSE06": 0.43}, "solution energy, eV": {"r²SCAN": 2.02, "PBEsol": 1.68, "RPBE": 1.9, "optB86b-vdW": 1.79}, "highest saddle over the guest's own element, eV": {"r²SCAN": 2.44, "PBEsol": 2.06, "RPBE": 2.29, "optB86b-vdW": 2.17}, "directions": "That barrier is for travel within the (0 0 1) plane or any equivalent.", "migration barrier in all three dimensions (an upper bound), eV": {"r²SCAN": 7.21, "PBEsol": 7.31, "RPBE": 6.88, "optB86b-vdW": 7.14}, "agreement": "r²SCAN, PBEsol, RPBE and optB86b-vdW put the migration barrier from 0.38 to 0.43 eV, a spread of 12% of r²SCAN's value."}, "rates": {"about": "Each is log₁₀ of a rate in s⁻¹, as ν exp(−E/kT) with that functional's energy. ν is 2.8 THz, the frequency in a sine-shaped well of the limiting hop's r²SCAN height, length and mass. That leaves out the entropy and the number of equivalent hops, which can add two or more decades, and an error of 0.1 eV is 0.75 decades at 400 °C.", "one interstitial's passages over the highest saddle": {"100 °C": {"r²SCAN": 6.7, "PBEsol": 7.2, "RPBE": 7.2, "optB86b-vdW": 7.4}, "400 °C": {"r²SCAN": 9.2, "PBEsol": 9.6, "RPBE": 9.5, "optB86b-vdW": 9.6}, "800 °C": {"r²SCAN": 10.4, "PBEsol": 10.6, "RPBE": 10.6, "optB86b-vdW": 10.7}}}, "the lowest form, in r²SCAN": {"form": "The guest lies off the sites, 1.77 Å from the nearest.", "guest's nearest atoms' distances, Å": {"Al": [2.33, 2.33, 2.33], "Ta": [2.76, 2.76, 2.77, 2.77, 2.77, 2.77]}, "guest's moment, μB": 0.0, "relaxation volume, Å³": 9.4, "atoms around the guest (x y z from it, Å)": "Al 0.01 -2.33 0.00; Al -2.01 1.19 0.00; Al 2.00 1.20 0.00; Ta 0.00 1.77 -2.12; Ta 0.00 1.77 2.12; Ta -1.53 -0.88 -2.13; Ta -1.53 -0.88 2.13; Ta 1.53 -0.88 -2.13; Ta 1.53 -0.88 2.13; C 0.00 0.01 -3.43; C 0.00 0.01 3.43"}, "the highest saddle, in r²SCAN": {"on a hop in which": "the guest moves 3.09 Å", "guest's nearest atoms' distances, Å": {"Al": [2.38, 2.53, 2.8, 2.93], "Ta": [2.58, 2.58, 2.81, 2.81]}, "guest's moment, μB": 0.0, "relaxation volume, Å³": 10.1, "atoms around the guest (x y z from it, Å)": "Al 2.29 0.63 0.00; Al -2.52 -0.21 0.00; Ta -0.72 -1.06 -2.24; Ta -0.72 -1.06 2.24; Al -0.81 2.67 0.00; Ta 0.84 1.61 -2.15; Ta 0.84 1.61 2.15; Al -0.66 -2.85 0.00; Ta 2.39 -1.06 2.18; Ta 2.39 -1.06 -2.18"}, "path": {"about": "Energies here are r²SCAN's with the quicker settings, over form A, which is the lowest with the final ones. These hops can be repeated without end, and each round advances the guest by 2.66 Å along [2 1 0] on average.", "forms": {"A": {"energy, eV": 0.0, "form": "The guest lies off the sites, 1.77 Å from the nearest."}}, "hops": [{"from": "A", "to": "A", "in which": "the guest moves 3.09 Å", "top, eV": 0.43}]}, "run_times": ["r²SCAN relaxation of the perfect supercell, in our DFT code (128 atoms): 80 s on 16 vCPUs (AMD EPYC).", "r²SCAN single points at the full cutoff, on the fine mesh with a search for lower electronic states, and on the coarse mesh, in our DFT code, 4 runs (128 to 129 atoms): 285 to 609 s each on 32 vCPUs (AMD EPYC, Intel Xeon).", "single points in PBEsol, RPBE, optB86b-vdW, in our DFT code, 2 runs (128 to 129 atoms): 204 to 502 s each on 8 vCPUs (AMD EPYC).", "relaxations of a reference crystal or molecule in each functional, in our DFT code, 10 runs (1 to 8 atoms): 4 to 43 s each on 8 vCPUs (AMD EPYC, Intel Xeon).", "a search for forms and paths with the learned potential PET-OMat-S 1.0, which only proposes structures (129 atoms): 1,286 s on 8 vCPUs (AMD EPYC).", "a stretch of the search for the lowest path, which is many r²SCAN relaxations and elastic bands, in our DFT code, 3 runs (129 atoms): 2,435 to 2,854 s each on 16 vCPUs (AMD EPYC, Intel Xeon).", "single points in HSE06, in our DFT code (129 atoms): 48 s on one H100."]}